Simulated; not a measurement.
{"formula": "Fe5Ga", "space_group": "C2/m", "property": "orbital make-up of the electronic states", "method": {"name": "r²SCAN, with Löwdin's projections of the states", "program": "our DFT code", "known_error": "In our tests on 61 crystals, our DFT code and VASP agreed within 0.05 eV on a centre and 1 point on a share nine times in ten, but another choice of orbitals often changes a share by 10 to 60% of itself, and typically moves a centre by 0.1 eV, or by 0.3 for an early metal's d and 0.7 for a metal's p."}, "notes": ["Our DFT code projects the states on free atoms' orbitals, made orthogonal by Löwdin's method, and our own script averages over energy, so counts and shares are approximate.", "A shell's centre is the mean energy of the middle 80% of its filled states, over all its element's atoms, and its marks are the means around their 10% and 90% points. Its count includes its share of the bonds, so a formally empty shell has one too.", "Energies are from the Fermi level, and states are counted down to −12 eV, or −17 for Ga 4s and Ga 4p. A shell may have gaps between its marks, so its centre is a mean and needn't be a level. Weight in a distant band can pull a mark far out, and the centre too.", "Densities of states are of both spins, and are converged to about 5%, except beside narrow peaks and in dips. Those at the Fermi level are averaged over about 0.1 eV, so beside a steep edge they take in its tail.", "The rest of the states lies in shells that aren't named, such as most elements' outer s, or in no orbital, as between the atoms. Most metals' empty p shells aren't projected on, so their neighbours' counts and shares take in part of that weight.", "The remaining notes are on the crystal's structure and ground state.", "r²SCAN can give a metal moments that are too large, or that the real one lacks, and can choose the wrong order."], "structure": {"cell": {"a": 8.651, "b": 4.078, "c": 5.019, "beta": 125.85}, "sites": [["Fe", "2a", 0, 0, 0], ["Fe", "4i", 0.3284, 0, 0.1534], ["Fe", "4i", 0.3388, 0, 0.6638], ["Ga", "2c", 0, 0, 0.5]], "relaxed_in": "r²SCAN", "starting_structure": "a guess, made by putting other elements into another crystal's structure, and relaxing or resizing it with learned potentials"}, "values": {"filled_shells": {"Fe 3d": {"electrons_per_atom": 6.8, "centre_eV": -2.38, "lower_mark_eV": -4.4, "upper_mark_eV": -0.8}, "Ga 4s": {"electrons_per_atom": 1.3, "centre_eV": -7.66, "lower_mark_eV": -9.4, "upper_mark_eV": -3.0}, "Ga 4p": {"electrons_per_atom": 2.9, "centre_eV": -3.87, "lower_mark_eV": -6.2, "upper_mark_eV": -1.1}}, "states_at_the_fermi_level_per_eV_per_atom": 0.47, "mean_states_per_eV_per_atom_in_ranges_from_the_fermi_level": {"−1.5 to 0 eV": 1.19, "−0.3 to 0 eV": 0.55, "0 to 0.3 eV": 0.44, "0 to 1.5 eV": 0.49}, "shares_at_the_fermi_level_percent": {"Fe 3d": 78, "Ga 4p": 8, "Ga 4s": 2, "the rest": 12}, "states_at_the_fermi_level_per_eV_per_atom_of_its_element": {"Fe 3d": 0.44, "Ga 4s": 0.057, "Ga 4p": 0.22}}, "ground_state": {"method": "r²SCAN", "program": "our DFT code", "energy_above_hull_meV_per_atom": 0, "magnetic_order": "ferromagnetic"}, "notes_on_the_results": {"notes": ["Within 1.5 eV of the Fermi level the density of states, per eV and atom and averaged over about 0.1 eV, is highest (1.76) at the lower end of that range. Within 1.5 eV of the Fermi level it is lowest (0.28) at +0.45 eV."]}, "run_times": {"this_property": ["Our DFT code, r²SCAN single point with density of states (6 atoms, 11×11×11 k-mesh, 21×21×21 k-mesh for the density of states, spin-polarised): 95 s on 16 vCPUs (AMD EPYC)."]}}